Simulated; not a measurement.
{"interface": "coincidence interface of Rh(111) with β-Si3N4(0001)", "series": ["Clean interfaces of Rh(111) with liners and caps", "Clean interfaces of conductors with β-Si3N4(0001)"], "method": "Plane-wave PAW r²SCAN in our DFT code, at 0 K, with a smooth cutoff centred on 510 eV. The cell is a superlattice of 293 atoms and 156 Å², with no vacuum. The wire, Rh, has its own lattice, and its partner is strained to fit. The atoms and the period were relaxed with 2×2 k-points in the plane and 0.25 eV of Gaussian smearing. The works are from single points with 3×3 k-points and 0.2 eV, extrapolated to no smearing, each with a search for lower electronic states, magnetic ones included. The superlattice's k-points are staggered along z on purpose, for which our DFT code can warn of an asymmetric mesh. A parted cell has 13 Å of vacuum and a dipole correction, and was shaken and relaxed, with the atoms at the superlattice's second interface held. No reconstruction of a bare face was searched for. r²SCAN+rVV10, PBEsol and RPBE are single points on those structures, scaled to their own volumes of Rh.", "search": "The learned potentials PET-MAD-XS and PET-MAD proposed forms of a slab, in two independent searches. They made 74 relaxations and 96 short anneals, over translations of one crystal and over the number of Rh atoms at the interface. DFT's low forms then had 12 anneals of 20 ps on another learned potential. The orientation and the partner's termination were chosen, and not searched. The interface was kept sharp, so mixing and reaction weren't tried. r²SCAN relaxed 13 of the forms. The lowest (on the finer mesh, where several were close), or a more symmetric one within 0.03 eV of it, was closed into the superlattice, whose second interface is as cut. That was relaxed again when shaken, and with the potential's likeliest vacancies and extra Rh atoms. Nothing there was over 0.05 eV lower.", "known_errors": "On the same structures of nine interfaces with small repeats and no magnetic metal, two of them with compound wires, VASP's r²SCAN (with rVV10 for one), on other k-points, gave works of separation within 0.05 J/m², and within 1.4%, of our DFT code's. In 12 interfaces with elemental wires that were drawn at random, and in five on SiO2, further anneals of twice the length, from another seed, found no form over 0.05 eV lower. No conductor's thickness was tested. A real liner is often amorphous, off its formula, oxidised or mixed with the wire, and a small cell has no widely spaced misfit dislocations.", "lab_check": "This sort missed its lab check, of works of adhesion. Differences between pairs were off by 1.35 J/m², or 143% of their measured size. Ours was the weakest of the one to three interfaces that we calculated for a pair. Those are at 0 K, and their bare faces can be far more reactive than real ones, while most measurements were made hot.", "works": {"about": "The work of adhesion parts the two materials, and leaves a perfect face of Rh. It's also the work of separation. The last work parts the wire itself, and leaves its 25 nearest atoms in the cell on the partner, in the nearest minimum.", "work_of_adhesion_J_m2": {"r²SCAN": 2.5, "r²SCAN+rVV10": 3.03, "PBEsol": 2.66, "RPBE": 1.79}, "work_of_parting_within_the_wire_J_m2": {"r²SCAN": 3.88, "r²SCAN+rVV10": 4.6, "PBEsol": 4.29, "RPBE": 3.11}, "weaker_cut_by_the_works_of_separation_and_of_parting": {"between the materials": ["r²SCAN", "r²SCAN+rVV10", "PBEsol", "RPBE"]}}, "r²SCAN": {"surface_cells_of_wire_and_partner": [25, 3], "angle_between_their_shortest_lattice_vectors_deg": 30.0, "wire_strain_percent": 0, "partner_principal_strains_percent": [2.0, 2.0], "wire_thickness_A": 10.7, "partner_thickness_A": 12.0, "wire_atoms_in_a_full_layer": 25, "wire_atoms_added_at_the_interface": 0, "wires_outer_layers": [{"atoms": 25, "spacing_from_the_partners_first_layer_A": 1.95}], "pairs_across_the_interface": {"Rh-N": {"shortest_A": 2.08, "within_2.56_A": {"pairs_per_nm2": 11.5, "mean_A": 2.2}}, "Rh-Si": {"shortest_A": 2.26, "within_3.04_A": {"pairs_per_nm2": 19.2, "mean_A": 2.67}}}, "layers": {"the wire's first layer": {"Rh": {"atoms": 25, "bader_charge_e": -0.03, "range_of_heights_A": 0.33}}, "the partner's first layer": {"N": {"atoms": 12, "bader_charge_e": -1.99, "range_of_heights_A": 0.11}, "Si": {"atoms": 9, "bader_charge_e": 2.71, "range_of_heights_A": 0.05}}, "the wire's middle": {"Rh": {"atoms": 25, "bader_charge_e": 0.01}}, "the partner's middle": {"N": {"atoms": 24, "bader_charge_e": -2.4}, "Si": {"atoms": 18, "bader_charge_e": 3.2}}}, "work_functions_of_the_bare_faces_eV": {"wire": 5.15}, "sum_of_the_sizes_of_the_atoms_moments_muB": {"joined": 0.0, "parted between the materials": 11.0, "parted within the wire": 15.9}, "with_more_or_fewer_of_the_wires_atoms": {"about": "These are on the relaxations' mesh, with atoms taken from or given to bulk Rh. The search's slabs have only about 8 Å of the wire, with a free face, and could slide and rebuild. The defects began in the wire's first two layers, and were relaxed with the period and the second interface held, so the two can differ.", "lowest_formation_energy_found_in_the_superlattice_eV": {"vacancy": 0.78, "extra atom": 1.3}, "lowest_slab_found_by_atoms_added_eV": {"-3": 1.68, "-2": 0.82, "-1": 0.51, "0": 0.0, "+1": 1.29}}}, "structure": {"about": "The superlattice's repeat, relaxed in r²SCAN, in Å. The interface is at z = 11.37, with the wire below it, and x is the wire's [-101].", "cell": [[13.437, 0.0, 0.0], [-6.718, 11.637, 0.0], [0.0, 0.0, 22.73]], "atoms": ["Rh -5.709 11.634 1.366", "Rh -0.510 6.887 1.366", "Rh 6.217 4.758 1.366", "Rh -0.433 11.614 1.402", "Rh 3.595 9.337 1.402", "Rh 10.272 2.327 1.402", "Rh -1.768 9.264 1.485", "Rh 8.904 4.659 1.485", "Rh 6.298 9.356 1.485", "Rh -0.466 2.345 1.535", "Rh 4.921 2.306 1.535", "Rh 2.261 6.991 1.535", "Rh 0.896 9.215 1.618", "Rh 7.529 2.377 1.618", "Rh 11.728 0.051 1.618", "Rh -3.114 6.835 1.651", "Rh -4.362 9.404 1.651", "Rh 7.474 7.039 1.651", "Rh -1.800 4.586 1.661", "Rh 3.647 0.031 1.661", "Rh 4.869 7.025 1.661", "Rh 8.957 0.002 1.681", "Rh 2.267 2.318 1.717", "Rh 0.871 4.637 1.717", "Rh 3.578 4.687 1.717", "Rh 6.285 1.534 3.694", "Rh 2.247 8.558 3.694", "Rh 11.620 1.549 3.694", "Rh -3.102 8.520 3.753", "Rh 8.926 6.186 3.753", "Rh 7.610 8.573 3.753", "Rh 0.884 1.533 3.766", "Rh 0.882 6.228 3.766", "Rh 4.949 3.882 3.766", "Rh -4.472 10.880 3.793", "Rh -1.782 6.193 3.793", "Rh 6.251 6.206 3.793", "Rh 0.886 10.857 3.800", "Rh 3.592 10.858 3.800", "Rh 8.957 1.564 3.800", "Rh -1.772 10.869 3.802", "Rh 4.911 8.549 3.802", "Rh 10.296 3.860 3.802", "Rh -0.451 8.523 3.806", "Rh 7.604 3.889 3.806", "Rh 6.282 10.867 3.806", "Rh -0.472 3.840 3.825", "Rh 3.629 1.553 3.825", "Rh 3.559 6.249 3.825", "Rh 2.239 3.881 3.877", "Rh -4.480 7.760 5.887", "Rh 2.224 0.792 5.960", "Rh -0.429 5.437 5.960", "Rh 2.224 10.085 5.960", "Rh 7.619 0.791 5.960", "Rh 4.921 5.412 5.960", "Rh 10.309 0.766 5.960", "Rh -3.134 10.080 5.969", "Rh -1.785 7.752 5.969", "Rh 7.603 5.430 5.969", "Rh 6.274 7.764 5.969", "Rh -5.820 10.097 5.969", "Rh 10.294 5.434 5.969", "Rh 0.905 7.770 5.983", "Rh 6.274 3.091 5.983", "Rh 12.974 0.781 5.983", "Rh 4.951 0.786 5.991", "Rh 3.563 7.777 5.991", "Rh 11.640 3.079 5.991", "Rh -0.460 10.088 5.993", "Rh 4.930 10.077 5.993", "Rh 8.963 3.114 5.993", "Rh 0.874 3.108 6.012", "Rh 3.590 3.085 6.012", "Rh 2.252 5.449 6.012", "Rh 3.555 0.029 8.104", "Rh 4.916 6.946 8.104", "Rh -1.755 4.666 8.104", "Rh 8.957 0.002 8.137", "Rh 7.652 7.007 8.139", "Rh -4.479 9.266 8.139", "Rh -3.176 7.006 8.139", "Rh -0.430 6.998 8.141", "Rh 6.273 4.633 8.141", "Rh 0.873 0.011 8.141", "Rh 6.273 0.042 8.163", "Rh 3.546 9.294 8.163", "Rh 10.334 2.306 8.163", "Rh 2.228 2.330 8.170", "Rh 0.902 4.665 8.170", "Rh 3.587 4.646 8.170", "Rh -1.824 9.333 8.183", "Rh 6.267 9.273 8.183", "Rh 8.991 4.673 8.183", "Rh 0.839 9.320 8.199", "Rh 7.649 2.373 8.199", "Rh 4.947 11.585 8.199", "Rh 4.922 2.346 8.273", "Rh 2.226 6.972 8.273", "Rh -0.432 2.325 8.273", "Rh 6.334 6.203 10.190", "Rh -4.516 10.809 10.190", "Rh -1.820 6.266 10.190", "Rh -1.844 11.021 10.302", "Rh 4.814 8.411 10.302", "Rh 10.464 3.846 10.302", "Rh 2.239 3.881 10.308", "Rh 0.869 10.903 10.337", "Rh 3.561 10.820 10.337", "Rh 9.005 1.556 10.337", "Rh 2.116 8.606 10.369", "Rh 6.393 1.624 10.369", "Rh 11.645 1.411 10.369", "Rh -0.518 8.579 10.460", "Rh 7.686 3.919 10.460", "Rh 6.266 10.780 10.460", "Rh 7.598 8.504 10.468", "Rh 8.991 6.210 10.468", "Rh -3.155 8.564 10.468", "Rh 0.810 6.216 10.513", "Rh 4.975 3.950 10.513", "Rh 0.931 1.476 10.513", "Rh 3.548 1.702 10.517", "Rh 3.470 6.104 10.517", "Rh -0.303 3.836 10.517", "N 4.494 5.000 12.281", "N 0.141 5.274 12.281", "N 2.081 1.368 12.281", "N -2.167 8.719 12.289", "N 6.970 9.283 12.289", "N 8.632 5.277 12.289", "Si 5.600 6.352 12.319", "Si -4.021 11.371 12.319", "Si -1.582 5.556 12.319", "Si 5.258 9.490 12.332", "Si -1.132 10.098 12.332", "Si 9.308 3.691 12.332", "Si 2.829 7.501 12.372", "Si 5.079 1.559 12.372", "Si -1.192 2.582 12.372", "N 4.598 7.830 12.388", "N -2.240 11.499 12.388", "N 11.075 3.950 12.388", "N 11.232 1.215 12.394", "N 6.769 1.366 12.394", "N 2.152 9.061 12.394", "N 2.239 3.881 13.586", "N 8.957 0.002 13.618", "N -4.480 7.760 13.663", "Si 1.192 5.269 13.678", "Si 1.559 2.280 13.678", "Si 3.965 4.093 13.678", "Si 7.875 1.386 13.679", "Si 1.580 10.009 13.679", "Si 10.697 0.246 13.679", "Si 7.942 9.182 13.713", "Si 8.232 6.169 13.713", "Si -2.740 7.927 13.713", "N 4.730 10.296 13.758", "N -0.170 10.152 13.758", "N 8.874 2.830 13.758", "N 2.257 6.654 13.773", "N 4.631 2.477 13.773", "N -0.173 2.510 13.773", "N 6.515 6.349 13.786", "N -4.480 10.580 13.786", "N -2.037 6.350 13.786", "N 4.486 4.912 15.152", "N 0.222 5.311 15.152", "N 2.008 1.419 15.152", "N 4.473 7.770 15.157", "N 4.490 0.001 15.157", "N 11.190 3.871 15.157", "N -2.232 8.789 15.163", "N 6.942 9.192 15.163", "N 8.724 5.298 15.163", "N 11.197 1.046 15.171", "N 6.933 1.420 15.171", "N 2.023 9.176 15.171", "Si 5.192 9.383 15.179", "Si -1.191 10.208 15.179", "Si 9.433 3.687 15.179", "Si 2.724 7.571 15.188", "Si 5.192 1.615 15.188", "Si -1.200 2.456 15.188", "Si 5.507 6.346 15.196", "Si -3.979 11.455 15.196", "Si -1.530 5.478 15.196", "N 2.239 3.881 16.579", "N 8.957 0.002 16.593", "Si 1.198 5.300 16.596", "Si 1.530 2.270 16.596", "Si 3.988 4.072 16.596", "Si 7.917 1.418 16.600", "Si 1.532 10.030 16.600", "Si 10.703 0.194 16.600", "N -4.480 7.760 16.604", "Si 7.918 9.179 16.608", "Si 8.247 6.150 16.608", "Si -2.731 7.950 16.608", "N 2.224 6.729 16.623", "N 4.712 2.469 16.623", "N -0.221 2.444 16.623", "N 4.716 10.228 16.627", "N -0.221 10.198 16.627", "N 8.940 2.852 16.627", "N 6.493 6.325 16.635", "N -4.490 10.610 16.635", "N -2.006 6.343 16.635", "N 4.497 4.910 18.041", "N 0.218 5.322 18.041", "N 2.001 1.410 18.041", "N 11.211 1.028 18.047", "N 6.941 1.440 18.047", "N 2.001 9.173 18.047", "N -2.224 8.790 18.050", "N 6.937 9.197 18.050", "N 8.722 5.291 18.050", "Si 2.731 7.570 18.063", "Si 5.188 1.610 18.063", "Si -1.202 2.462 18.063", "Si 5.185 9.368 18.075", "Si -1.201 10.221 18.075", "Si 9.450 3.689 18.075", "Si 5.522 6.341 18.087", "N 4.480 7.759 18.087", "Si -3.991 11.443 18.087", "N 4.476 0.000 18.087", "Si -1.534 5.494 18.087", "N -2.241 3.883 18.087", "Si 1.201 5.306 19.477", "Si 1.523 2.269 19.477", "Si 3.992 4.067 19.477", "Si 7.924 1.425 19.481", "Si 1.523 10.033 19.481", "Si 10.706 0.185 19.481", "N 2.239 3.881 19.490", "Si 7.909 9.172 19.493", "Si 8.258 6.146 19.493", "Si -2.733 7.961 19.493", "N 2.235 6.729 19.495", "N 4.707 2.460 19.495", "N -0.226 2.453 19.495", "N 8.957 0.002 19.509", "N -4.480 7.760 19.514", "N 4.698 10.213 19.524", "N -0.225 10.221 19.524", "N 8.961 2.844 19.524", "N 6.508 6.319 19.533", "N -4.503 10.600 19.533", "N -2.008 6.359 19.533", "N 4.489 4.951 20.892", "N 0.186 5.294 20.892", "N 2.041 1.397 20.892", "N -2.246 8.872 20.897", "N 6.876 9.138 20.897", "N 8.804 5.269 20.897", "N 11.208 1.064 20.898", "N 6.912 1.420 20.898", "N 2.033 9.158 20.898", "Si 2.751 7.554 20.961", "Si 5.164 1.600 20.961", "Si -1.199 2.488 20.961", "Si 5.152 9.348 20.998", "Si -1.201 10.260 20.998", "Si 9.484 3.670 20.998", "Si 5.545 6.323 21.014", "Si -4.018 11.432 21.014", "Si -1.530 5.523 21.014", "N 4.496 7.736 21.070", "N -2.269 11.634 21.070", "N -2.229 3.908 21.070", "N 2.239 3.881 22.198", "N 2.175 6.682 22.279", "N 4.697 2.535 22.279", "N -0.155 2.424 22.279", "N -4.480 7.760 22.282", "N 8.957 0.002 22.286", "Si 1.185 5.318 22.301", "Si 1.521 2.250 22.301", "Si 4.010 4.075 22.301", "Si 7.870 1.396 22.330", "Si 1.574 10.000 22.330", "Si 10.708 0.246 22.330", "Si 7.775 9.152 22.371", "Si 8.342 6.039 22.371", "Si -2.683 8.087 22.371", "N 6.590 6.101 22.415", "N -4.733 10.638 22.415", "N -1.860 6.539 22.415", "N 4.597 10.220 22.417", "N -0.169 10.305 22.417", "N 9.006 2.753 22.417"]}, "run_times": ["search for the interface's forms with the learned potentials PET-MAD-XS and PET-MAD, 2 runs (268 atoms): 1,770 to 1,785 s each on 16 vCPUs (AMD EPYC).", "r²SCAN relaxation of a bulk crystal, in our DFT code, 2 runs (4 to 14 atoms): 8 to 9 s each on 8 vCPUs (AMD EPYC).", "r²SCAN relaxation, in our DFT code, 19 runs (265 to 294 atoms): 10 to 30 s each on one H200.", "r²SCAN relaxation, in our DFT code, 4 runs (266 to 269 atoms): 16 to 24 s each on one H100.", "anneals by molecular dynamics, and relaxations with a learned potential, and not DFT, 3 runs (266 to 268 atoms): 443 to 653 s each on one shared H100.", "r²SCAN single point, in our DFT code, 5 runs (268 to 293 atoms): 12 to 288 s each on one H200.", "search for the second interface's translation with the learned potential PET-MAD (293 atoms): 81 s on 8 vCPUs (Intel Xeon).", "search for vacancies and extra atoms with the learned potential PET-MAD (293 atoms): 434 s on 16 vCPUs (AMD EPYC).", "r²SCAN+rVV10 relaxation of a bulk crystal, in our DFT code (4 atoms): 14 s on 8 vCPUs (AMD EPYC).", "r²SCAN+rVV10 single point, in our DFT code, 3 runs (293 atoms): 87 to 282 s each on one H200.", "PBEsol relaxation of a bulk crystal, in our DFT code (4 atoms): 13 s on 8 vCPUs (AMD EPYC).", "PBEsol single point, in our DFT code, 3 runs (293 atoms): 36 to 60 s each on one H200.", "RPBE relaxation of a bulk crystal, in our DFT code (4 atoms): 10 s on 8 vCPUs (AMD EPYC).", "RPBE single point, in our DFT code, 3 runs (293 atoms): 42 to 67 s each on one H200."]}